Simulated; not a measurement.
{"formula": "SrMgGe2O6", "space_group": "C2/c", "property": "infrared spectrum", "method": {"name": "r²SCAN, from the harmonic vibrations at Γ and the Born charges", "program": "dft", "known_error": "In our tests of r²SCAN on 200 measured infrared and Raman lines of 41 crystals, half of the frequencies were within 1.6% and nine in ten within 7%, soft ones worst, but no intensity was compared with a measurement."}, "notes": ["By symmetry, the optical modes are 14Ag + 16Bg, seen in Raman spectra alone; and 13Au + 14Bu, seen in infrared spectra alone.", "Only a few kinds of bond are examined in naming a mode's motion, so it may also stretch others.", "The lines are at their harmonic, transverse frequencies. Stability away from Γ wasn't calculated. Intensities are areas, averaged over directions and for a mole of the formula as it's written. A relative one has the largest as 100, and is null where symmetry forbids the line. Brackets give the direction of the field that is absorbed. Only the main shares of the kinetic energy are given.", "The remaining notes are on the crystal's structure and ground state.", "The gap in r²SCAN is typically 20 to 30% too narrow, by our tests."], "caution": "Some of these results are doubtful; see the notes after them.", "structure": {"cell": {"a": 10.225, "b": 9.265, "c": 5.49, "beta": 105.64}, "sites": [["Sr", "4e", 0, 0.1931, 0.25], ["Mg", "4e", 0, 0.5889, 0.25], ["Ge", "8f", 0.2191, 0.0969, 0.7906], ["O", "8f", 0.1065, 0.4176, 0.1294], ["O", "8f", 0.1426, 0.2599, 0.694], ["O", "8f", 0.1451, 0.0194, 0.0213]], "relaxed_in": "r²SCAN", "starting_structure": "a guess, made by putting other elements into another crystal's structure, and relaxing or resizing it with learned potentials"}, "values": {"infrared_active_lines": 27, "strongest_line_cm-1": 777, "its_intensity_km_per_mol": 847, "total_intensity_km_per_mol": 5735, "highest_polar_longitudinal_frequency_cm-1": 871, "lines": [{"frequency_cm-1": 76, "symmetry": "Bg", "relative_intensity": null, "raman_active": true, "kinetic_energy": "Sr 60%, Ge 30%"}, {"frequency_cm-1": 96, "symmetry": "Bu (⊥ b)", "relative_intensity": 11, "raman_active": false, "kinetic_energy": "Sr 54%, O 31%"}, {"frequency_cm-1": 106, "symmetry": "Ag", "relative_intensity": null, "raman_active": true, "kinetic_energy": "Ge 79%, O 21%"}, {"frequency_cm-1": 124, "symmetry": "Ag", "relative_intensity": null, "raman_active": true, "kinetic_energy": "Sr 63%, Ge 24%"}, {"frequency_cm-1": 127, "symmetry": "Bg", "relative_intensity": null, "raman_active": true, "kinetic_energy": "Sr 55%, O 29%, Ge 16%"}, {"frequency_cm-1": 136, "symmetry": "Bg", "relative_intensity": null, "raman_active": true, "kinetic_energy": "Sr 54%, Ge 25%, O 20%"}, {"frequency_cm-1": 161, "symmetry": "Bu (⊥ b)", "relative_intensity": 0, "raman_active": false, "kinetic_energy": "Sr 36%, Ge 31%, O 26%"}, {"frequency_cm-1": 163, "symmetry": "Au (∥ b)", "relative_intensity": 3, "raman_active": false, "kinetic_energy": "Sr 56%, Ge 31%"}, {"frequency_cm-1": 177, "symmetry": "Ag", "relative_intensity": null, "raman_active": true, "kinetic_energy": "O 66%, Ge 23%"}, {"frequency_cm-1": 178, "symmetry": "Au (∥ b)", "relative_intensity": 4, "raman_active": false, "kinetic_energy": "O 45%, Ge 36%"}, {"frequency_cm-1": 183, "symmetry": "Bg", "relative_intensity": null, "raman_active": true, "kinetic_energy": "Ge 43%, O 30%, Mg 18%"}, {"frequency_cm-1": 190, "symmetry": "Bu (⊥ b)", "relative_intensity": 11, "raman_active": false, "kinetic_energy": "O 43%, Sr 42%"}, {"frequency_cm-1": 203, "symmetry": "Ag", "relative_intensity": null, "raman_active": true, "kinetic_energy": "Ge 43%, O 39%"}, {"frequency_cm-1": 215, "symmetry": "Bu (⊥ b)", "relative_intensity": 17, "raman_active": false, "kinetic_energy": "Ge 49%, O 43%"}, {"frequency_cm-1": 238, "symmetry": "Bu (⊥ b)", "relative_intensity": 11, "raman_active": false, "kinetic_energy": "O 56%, Ge 17%"}, {"frequency_cm-1": 238, "symmetry": "Bg", "relative_intensity": null, "raman_active": true, "kinetic_energy": "Ge 46%, O 31%"}, {"frequency_cm-1": 241, "symmetry": "Au (∥ b)", "relative_intensity": 0, "raman_active": false, "kinetic_energy": "Ge 51%, O 47%"}, {"frequency_cm-1": 243, "symmetry": "Ag", "relative_intensity": null, "raman_active": true, "kinetic_energy": "O 41%, Ge 35%, Sr 18%"}, {"frequency_cm-1": 263, "symmetry": "Bu (⊥ b)", "relative_intensity": 7, "raman_active": false, "kinetic_energy": "O 65%, Mg 24%"}, {"frequency_cm-1": 265, "symmetry": "Au (∥ b)", "relative_intensity": 7, "raman_active": false, "kinetic_energy": "O 65%, Mg 18%, Ge 16%"}, {"frequency_cm-1": 266, "symmetry": "Bg", "relative_intensity": null, "raman_active": true, "kinetic_energy": "O 53%, Ge 32%"}, {"frequency_cm-1": 275, "symmetry": "Bg", "relative_intensity": null, "raman_active": true, "kinetic_energy": "O 86%"}, {"frequency_cm-1": 282, "symmetry": "Ag", "relative_intensity": null, "raman_active": true, "kinetic_energy": "O 94%"}, {"frequency_cm-1": 291, "symmetry": "Au (∥ b)", "relative_intensity": 6, "raman_active": false, "kinetic_energy": "Mg 40%, O 32%, Ge 23%"}, {"frequency_cm-1": 295, "symmetry": "Bg", "relative_intensity": null, "raman_active": true, "kinetic_energy": "Mg 60%, O 30%"}, {"frequency_cm-1": 310, "symmetry": "Au (∥ b)", "relative_intensity": 12, "raman_active": false, "kinetic_energy": "O 83%"}, {"frequency_cm-1": 312, "symmetry": "Ag", "relative_intensity": null, "raman_active": true, "kinetic_energy": "Mg 60%, O 31%"}, {"frequency_cm-1": 314, "symmetry": "Bu (⊥ b)", "relative_intensity": 71, "raman_active": false, "kinetic_energy": "O 85%"}, {"frequency_cm-1": 333, "symmetry": "Ag", "relative_intensity": null, "raman_active": true, "kinetic_energy": "O 81%"}, {"frequency_cm-1": 338, "symmetry": "Bg", "relative_intensity": null, "raman_active": true, "kinetic_energy": "O 85%"}, {"frequency_cm-1": 341, "symmetry": "Bu (⊥ b)", "relative_intensity": 30, "raman_active": false, "kinetic_energy": "Mg 57%, O 33%"}, {"frequency_cm-1": 374, "symmetry": "Au (∥ b)", "relative_intensity": 82, "raman_active": false, "kinetic_energy": "O 77%, Ge 16%"}, {"frequency_cm-1": 379, "symmetry": "Bu (⊥ b)", "relative_intensity": 44, "raman_active": false, "kinetic_energy": "O 69%, Mg 18%"}, {"frequency_cm-1": 393, "symmetry": "Ag", "relative_intensity": null, "raman_active": true, "kinetic_energy": "O 78%, Ge 19%"}, {"frequency_cm-1": 399, "symmetry": "Bg", "relative_intensity": null, "raman_active": true, "kinetic_energy": "Mg 60%, O 33%"}, {"frequency_cm-1": 405, "symmetry": "Au (∥ b)", "relative_intensity": 16, "raman_active": false, "kinetic_energy": "O 77%"}, {"frequency_cm-1": 408, "symmetry": "Ag", "relative_intensity": null, "raman_active": true, "kinetic_energy": "O 91%"}, {"frequency_cm-1": 414, "symmetry": "Bu (⊥ b)", "relative_intensity": 32, "raman_active": false, "kinetic_energy": "O 65%, Mg 30%"}, {"frequency_cm-1": 418, "symmetry": "Bg", "relative_intensity": null, "raman_active": true, "kinetic_energy": "O 67%, Mg 19%"}, {"frequency_cm-1": 436, "symmetry": "Au (∥ b)", "relative_intensity": 7, "raman_active": false, "kinetic_energy": "O 79%, Ge 21%"}, {"frequency_cm-1": 456, "symmetry": "Bg", "relative_intensity": null, "raman_active": true, "kinetic_energy": "O 91%"}, {"frequency_cm-1": 476, "symmetry": "Au (∥ b)", "relative_intensity": 0, "raman_active": false, "kinetic_energy": "O 87%"}, {"frequency_cm-1": 496, "symmetry": "Bg", "relative_intensity": null, "raman_active": true, "kinetic_energy": "O 71%, Ge 27%"}, {"frequency_cm-1": 503, "symmetry": "Bu (⊥ b)", "relative_intensity": 20, "raman_active": false, "kinetic_energy": "O 70%, Ge 23%"}, {"frequency_cm-1": 537, "symmetry": "Ag", "relative_intensity": null, "raman_active": true, "kinetic_energy": "O 82%, Ge 17%"}, {"frequency_cm-1": 704, "symmetry": "Bu (⊥ b)", "relative_intensity": 93, "raman_active": false, "kinetic_energy": "O 92%", "motion": "stretches Ge–O"}, {"frequency_cm-1": 706, "symmetry": "Ag", "relative_intensity": null, "raman_active": true, "kinetic_energy": "O 92%", "motion": "stretches Ge–O"}, {"frequency_cm-1": 756, "symmetry": "Bg", "relative_intensity": null, "raman_active": true, "kinetic_energy": "O 87%", "motion": "stretches Ge–O"}, {"frequency_cm-1": 758, "symmetry": "Au (∥ b)", "relative_intensity": 44, "raman_active": false, "kinetic_energy": "O 89%", "motion": "stretches Ge–O"}, {"frequency_cm-1": 777, "symmetry": "Bu (⊥ b)", "relative_intensity": 100, "raman_active": false, "kinetic_energy": "O 82%, Ge 18%", "motion": "stretches Ge–O"}, {"frequency_cm-1": 807, "symmetry": "Ag", "relative_intensity": null, "raman_active": true, "kinetic_energy": "O 83%, Ge 17%", "motion": "stretches Ge–O"}, {"frequency_cm-1": 817, "symmetry": "Au (∥ b)", "relative_intensity": 39, "raman_active": false, "kinetic_energy": "O 87%", "motion": "stretches Ge–O"}, {"frequency_cm-1": 818, "symmetry": "Bg", "relative_intensity": null, "raman_active": true, "kinetic_energy": "O 83%, Ge 17%", "motion": "stretches Ge–O"}, {"frequency_cm-1": 825, "symmetry": "Bu (⊥ b)", "relative_intensity": 9, "raman_active": false, "kinetic_energy": "O 87%", "motion": "stretches Ge–O"}, {"frequency_cm-1": 840, "symmetry": "Bg", "relative_intensity": null, "raman_active": true, "kinetic_energy": "O 96%", "motion": "stretches Ge–O"}, {"frequency_cm-1": 841, "symmetry": "Au (∥ b)", "relative_intensity": 2, "raman_active": false, "kinetic_energy": "O 92%", "motion": "stretches Ge–O"}, {"frequency_cm-1": 842, "symmetry": "Ag", "relative_intensity": null, "raman_active": true, "kinetic_energy": "O 89%", "motion": "stretches Ge–O"}]}, "ground_state": {"method": "r²SCAN", "program": "dft", "energy_above_hull_meV_per_atom": 0, "magnetic_order": "none"}, "notes_on_the_results": {"notes": ["The second strongest line, at 704 cm⁻¹, is 93% as strong as the strongest, so a small error could make them change places.", "The Born charges, as means over directions and each element's atoms, are 2.49 for Sr, 2.25 for Mg, 3.22 for Ge and −1.86 for O. A line's dipole needn't follow from the mean Born charges, since their principal values run from −2.95 to −1.38 for O."]}, "run_times": {"this_property": ["r²SCAN DFPT Γ-point phonons, permittivity and Born charges with their ground state (20 atoms, 40 k-points, further k-points of its own for the field's response): 50 s on 16 vCPUs (AMD EPYC)."]}}